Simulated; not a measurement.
{"reaction": "WBr5 + SiHCl3 → W(SiCl3)Br4 + HBr", "what": "Silylation in the gas: the SiCl3 of SiHCl3 takes the place of Br on W, and that leaves with its H.", "about": "One reaction of two uncharged molecules in the gas. The first is a precursor for atomic layer or chemical vapour deposition, a fragment of one or the product of its earlier exchanges, and the other a co-reactant, etchant, by-product or radical that it may meet. Such reactions run where doses overlap, and are only analogues of those on a surface. The reaction was listed by rule, so the same pair may react faster in another way, and its molecules may never have been made. Each is taken as a monomer, though some, such as BH3 and many of Al's, dimerise. Formulas show which atoms are joined, and no multiple bonds.", "method": {"program": "PySCF 2.15.1, in Gaussian basis sets with density fitting. Elements beyond Kr have scalar-relativistic core potentials, and lighter ones no relativity.", "search": "The learned potential OrbMol-v2 searched each molecule's shapes, conformers and spins. It sought the path from random guesses with the bonds half made, and by drawing the free molecules together, and followed each saddle down on both sides. Isomers of one complex are taken to interconvert freely.", "structures": "The lowest few forms of each molecule and the lowest path's saddles were relaxed in ωB97X-D3(BJ), in def2-TZVP with def2-SVP on C and H. So were that path's intermediates, and the reactants' complex and the deepest one where the potential binds them by over 34 kJ/mol, in one whole spin. That functional also gave the harmonic vibrations (by finite differences), the dipoles, the Mayer bond orders and the Hirshfeld charges, whose free atoms are spherical, spin-restricted Hartree–Fock ones.", "energies": "Single points on those structures in def2-TZVPD, with no counterpoise correction. ωB97M-V is the main method, and each molecule has the spin that is lowest in it. Open shells are unrestricted, and so is a singlet saddle, pair's complex or molecule with a partly filled d shell, where ωB97X-D3(BJ) finds that lower. Those states were tested for stability only in that functional, from which the others start. The d⁰ molecules of Cr, Ru and Os were tested too, unless a doubt says otherwise, but are taken as open shells only where all four functionals prefer that by 8 kJ/mol or more, since exact exchange favours it. Other singlet molecules are restricted and untested. r²SCAN has no exact exchange, and usually puts barriers too low. Spin–orbit coupling is left out, but for the levels of free O, OH and halogen atoms, which are from separate first-order PBE0 runs in our DFT code.", "thermal_terms": "Ideal gases at 1 bar, of rigid rotors with unscaled harmonic vibrations, each in one conformer. The entropy of modes under about 100 cm⁻¹ is damped by Grimme's formula. All the methods share these terms.", "rates": "Transition-state theory from the free reactants over each saddle, with Eckart's tunnelling. That is in series with their meeting, as hard spheres 5 Å across, and with the products' parting, by detailed balance with such a meeting (or for a single product, with its falling apart at kT/h). They're forward rates, in the limit of high pressure, with any complex in a steady state. An error of 10 kJ/mol changes one eightfold at 300 °C. The shared entropies' error can be tenfold too, and isn't in the spread."}, "known_errors": ["Against measurements on small molecules, ωB97M-V missed three of our five marks. Its reaction enthalpies are off by 7 kJ/mol on average (8%) in 27 cases with no transition metal, which passed, and by 20 (24%) in 14 with one, which missed. Its 16 rates of abstraction are off threefold on average, which passed. Its 12 other rates are off twentyfold, and their changes between like cases by 106%, which missed. The worst are its only two of transition metals: Ti(NMe2)4 with NH3 is ten million times too slow, for no known reason, and Fe(CO)4 with H2, which changes spin, 20,000 times too fast. Its 20 activation energies are off by 7 kJ/mol (42%), which missed. In that order CCSD(T), which lacks that Ti case, is off by 6%, 16%, elevenfold, eightfold and 21%. Four more cases have no calculated rate. Nearly all the rates are of silanes and germanes, and none is of Mo, W, Ru, Rh or Ir, nor of an exchange between centres, a silylation, an addition to an oxo or a transfer of O.", "In 47 random cases with a rate, most of them small, a separate search from other random starts gave one over ten times higher in 1 (2%), by 300,000 times, and over ten times lower in 2.", "DFT refines only the potential's lowest saddle for a stage, unless that fails. "], "molecules": {"WBr5": {"spin": "doublet", "reacting_bonds": ["W–Br 2.39 Å, order 1.20"], "charges_e": ["W +0.39"], "dipole_D": 1.19, "symmetry_number": 2}, "SiHCl3": {"spin": "singlet", "reacting_bonds": ["H–Si 1.47 Å, order 0.94"], "dipole_D": 0.83, "symmetry_number": 3}, "W(SiCl3)Br4": {"spin": "doublet", "reacting_bonds": ["W–Si 2.54 Å, order 0.87"], "charges_e": ["W +0.31"], "dipole_D": 2.47, "symmetry_number": 1}, "HBr": {"spin": "singlet", "reacting_bonds": ["H–Br 1.42 Å, order 0.99"], "dipole_D": 0.95, "symmetry_number": 1}}, "reaction_enthalpy_at_298_K_kJ_mol": {"ωB97M-V": 69.6, "PW6B95-D3(BJ)": 73.0, "PBE0-D3(BJ)": 69.0, "r²SCAN-D4": 85.0, "range": "16.0 kJ/mol, 22% of their mean size", "signs": "agree"}, "of_which_zero_point_kJ_mol": -6.8, "reaction_entropy_at_298_K_J_mol_K": -20.9, "ωB97M-V_reaction_free_energy_at_1_bar_kJ_mol": {"100 °C": 78.2, "200 °C": 81.3, "300 °C": 84.5, "400 °C": 87.6}, "paths": [{"whole_spin": "doublet", "tries": 192, "path": "The lowest found. A lower one may exist.", "stages": [{"saddle_between": "the reactants' complex and the products' complex, by descents in DFT", "imaginary_mode_cm-1": "694i", "enthalpy_over_the_free_reactants_at_298_K_kJ_mol": {"ωB97M-V": 126.8, "PW6B95-D3(BJ)": 109.2, "PBE0-D3(BJ)": 102.3, "r²SCAN-D4": 109.6, "range": "24.5 kJ/mol, 22% of their mean size", "signs": "agree"}, "of_which_zero_point_kJ_mol": -6.9, "entropy_at_298_K_J_mol_K": -179.2, "parting": ["W–Br 2.68 Å, order 0.63", "H–Si 1.99 Å, order 0.16"], "forming": ["W–Si 2.67 Å, order 0.73", "H–Br 1.68 Å, order 0.46"], "other_bonds_between_the_two": ["W–H 1.91 Å, order 0.26"], "charge_on_the_first_reactants_atoms_e": 0.07, "spin_on_them": 0.95, "structure_Å": "W 0.00 0.00 0.00; Br -1.27 -2.05 -1.16; Br 1.86 -1.58 0.20; Br 1.13 1.95 0.77; Br -1.74 1.28 -1.01; Br -0.84 -0.75 2.14; Cl 3.29 0.82 -1.80; Si 1.42 0.15 -2.25; H -0.14 -0.93 -1.66; Cl 0.63 1.55 -3.52; Cl 1.66 -1.55 -3.36"}]}], "rates": {"°C": [100, 200, 300, 400], "log10_rate_constant_cm3_per_molecule_and_s": {"ωB97M-V": [-33.5, -29.7, -27.2, -25.4], "PW6B95-D3(BJ)": [-31.0, -27.8, -25.6, -24.1], "PBE0-D3(BJ)": [-30.1, -27.0, -25.0, -23.5], "r²SCAN-D4": [-31.1, -27.8, -25.6, -24.1], "range": [3.4, 2.7, 2.2, 1.9]}, "ωB97M-V_log10_chance_per_collision": [-23.8, -20.1, -17.6, -15.9], "ωB97M-V_limited_at_300_°C_by": "a saddle", "ωB97M-V_tunnelling_factor_at_the_highest_saddle": [1.4, 1.2, 1.1, 1.1]}, "doubts": ["An open 5d shell has strong spin–orbit coupling, which is left out, and can move these energies by tens of kJ/mol."], "run_times": ["search over shapes, conformers and spins, with the learned potential OrbMol-v2, 4 runs (2 to 9 atoms): 14 to 28 s each on 4 vCPUs (AMD EPYC, Intel Xeon).", "ωB97X-D3(BJ) relaxations and vibrations, and single points in four functionals, in PySCF, 2 runs (6 to 9 atoms): 6,955 to 8,637 s each on 16 vCPUs (AMD EPYC).", "ωB97X-D3(BJ) relaxations and vibrations, and single points in four functionals, in PySCF (5 atoms): 83 s on 8 vCPUs (Intel Xeon).", "ωB97X-D3(BJ) relaxations and vibrations, and single points in four functionals, in PySCF (2 atoms): 10 s on 4 vCPUs (AMD EPYC).", "search for a reaction's path, with the learned potential OrbMol-v2, 2 runs (11 atoms): 263 to 428 s each on 16 vCPUs (AMD EPYC).", "ωB97X-D3(BJ) saddle search and vibrations, and single points in four functionals, in PySCF (11 atoms): 20,475 s on 32 vCPUs (AMD EPYC)."]}